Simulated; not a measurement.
{"series": "Reactions of RuH2(PF3)3 in the gas: oxidative addition", "what_changes": "the other molecule", "about": "These values are gathered from the members' own records, and the series may have further members that aren't given here. A pair of members is compared in the methods that have both. The methods disagree on it if two put it in opposite orders, each by more than any stated margin, and it's otherwise too close to tell if one is within that margin. Signs are counted likewise. A percentage is null where the mean size is within the margin. Agreement between methods doesn't show that they're right.", "quantities": [{"quantity": "the reaction's enthalpy at 298 K, in kJ/mol", "methods_and_checks": ["Single points in def2-TZVPD in PySCF, on ωB97X-D3(BJ) structures (or in a few cases ωB97X-V's) that the learned potential OrbMol-v2 proposed, with harmonic thermal terms. Each is one reaction of free molecules in the gas, which was listed by rule, and the pair may react faster in another way. Against measurements on small molecules, ωB97M-V missed three of our five marks. Its reaction enthalpies are off by 7 kJ/mol on average (8%) in 27 cases with no transition metal, which passed, and by 20 (24%) in 14 with one, which missed. Its 16 rates of abstraction are off threefold on average, which passed. Its 12 other rates are off twentyfold, and their changes between like cases by 106%, which missed. The worst are its only two of transition metals: Ti(NMe2)4 with NH3 is ten million times too slow, for no known reason, and Fe(CO)4 with H2, which changes spin, 20,000 times too fast. Its 20 activation energies are off by 7 kJ/mol (42%), which missed. In that order CCSD(T), which lacks that Ti case, is off by 6%, 16%, elevenfold, eightfold and 21%. Four more cases have no calculated rate. Nearly all the rates are of silanes and germanes, and none is of Mo, W, Ru, Rh or Ir, nor of an exchange between centres, a silylation, an addition to an oxo or a transfer of O."], "members": [{"member": "RuH2(PF3)3 + CH3CH2I → RuH2(C2H5)I(PF3)3", "note": "Its own record has doubts.", "ωB97M-V": -52.7, "PW6B95-D3(BJ)": -47.3, "PBE0-D3(BJ)": -54.3, "r²SCAN-D4": -60.8}, {"member": "RuH2(PF3)3 + H2 → RuH4(PF3)3", "note": "Its own record has doubts.", "ωB97M-V": -63.5, "PW6B95-D3(BJ)": -41.5, "PBE0-D3(BJ)": -62.4, "r²SCAN-D4": -68.1}, {"member": "RuH2(PF3)3 + HI → RuH3I(PF3)3", "note": "Its own record has doubts.", "ωB97M-V": -95.3, "PW6B95-D3(BJ)": -88.8, "PBE0-D3(BJ)": -100.7, "r²SCAN-D4": -101.7}, {"member": "RuH2(PF3)3 + Si2H6 → RuH2(SiH3)2(PF3)3", "note": "Its own record has doubts.", "ωB97M-V": -155.2, "PW6B95-D3(BJ)": -142.8, "PBE0-D3(BJ)": -151.3, "r²SCAN-D4": -147.3}, {"member": "RuH2(PF3)3 + SiH2Cl2 → RuH2(SiH2Cl)Cl(PF3)3", "note": "Its own record has doubts.", "ωB97M-V": -71.8, "PW6B95-D3(BJ)": -71.7, "PBE0-D3(BJ)": -77.3, "r²SCAN-D4": -73.6}, {"member": "RuH2(PF3)3 + SiH2Cl2 → RuH3(SiHCl2)(PF3)3", "note": "Its own record has doubts.", "ωB97M-V": -137.3, "PW6B95-D3(BJ)": -128.2, "PBE0-D3(BJ)": -142.4, "r²SCAN-D4": -135.7}, {"member": "RuH2(PF3)3 + SiH4 → RuH3(SiH3)(PF3)3", "note": "Its own record has doubts.", "ωB97M-V": -124.1, "PW6B95-D3(BJ)": -115.4, "PBE0-D3(BJ)": -128.7, "r²SCAN-D4": -124.2}], "agreement": {"margin": 4.0, "all methods": {"on_each_member's_sign": {"agree": 7, "disagree": 0}, "on_each_pair's_order": {"agree": 20, "disagree": 1}}, "PW6B95-D3(BJ) against ωB97M-V": {"on_each_member's_sign": {"agree": 7, "disagree": 0}, "on_each_pair's_order": {"agree": 20, "disagree": 1}, "mean_difference": 9.17, "mean_absolute_difference_as_percent_of_the_mean_size": 9.2, "mean_absolute_difference_in_changes_between_members_as_percent_of_their_mean_size": 16.2}, "PBE0-D3(BJ) against ωB97M-V": {"on_each_member's_sign": {"agree": 7, "disagree": 0}, "on_each_pair's_order": {"agree": 21, "disagree": 0}, "mean_difference": -2.46, "mean_absolute_difference_as_percent_of_the_mean_size": 3.9, "mean_absolute_difference_in_changes_between_members_as_percent_of_their_mean_size": 8.8}, "r²SCAN-D4 against ωB97M-V": {"on_each_member's_sign": {"agree": 7, "disagree": 0}, "on_each_pair's_order": {"agree": 21, "disagree": 0}, "mean_difference": -1.64, "mean_absolute_difference_as_percent_of_the_mean_size": 4.4, "mean_absolute_difference_in_changes_between_members_as_percent_of_their_mean_size": 13.5}}}, {"quantity": "the enthalpy of the fastest path's highest saddle over the free reactants at 298 K, in kJ/mol", "methods_and_checks": ["Single points in def2-TZVPD in PySCF, on ωB97X-D3(BJ) structures (or in a few cases ωB97X-V's) that the learned potential OrbMol-v2 proposed, with harmonic thermal terms. Each is one reaction of free molecules in the gas, which was listed by rule, and the pair may react faster in another way. Against measurements on small molecules, ωB97M-V missed three of our five marks. Its reaction enthalpies are off by 7 kJ/mol on average (8%) in 27 cases with no transition metal, which passed, and by 20 (24%) in 14 with one, which missed. Its 16 rates of abstraction are off threefold on average, which passed. Its 12 other rates are off twentyfold, and their changes between like cases by 106%, which missed. The worst are its only two of transition metals: Ti(NMe2)4 with NH3 is ten million times too slow, for no known reason, and Fe(CO)4 with H2, which changes spin, 20,000 times too fast. Its 20 activation energies are off by 7 kJ/mol (42%), which missed. In that order CCSD(T), which lacks that Ti case, is off by 6%, 16%, elevenfold, eightfold and 21%. Four more cases have no calculated rate. Nearly all the rates are of silanes and germanes, and none is of Mo, W, Ru, Rh or Ir, nor of an exchange between centres, a silylation, an addition to an oxo or a transfer of O."], "members": [{"member": "RuH2(PF3)3 + CH3CH2I → RuH2(C2H5)I(PF3)3", "note": "Its own record has doubts.", "ωB97M-V": 70.1, "PW6B95-D3(BJ)": 61.1, "PBE0-D3(BJ)": 62.4, "r²SCAN-D4": 52.7}, {"member": "RuH2(PF3)3 + H2 → RuH4(PF3)3", "note": "Its own record has doubts.", "ωB97M-V": -66.5, "PW6B95-D3(BJ)": -44.7, "PBE0-D3(BJ)": -65.3, "r²SCAN-D4": -70.8}, {"member": "RuH2(PF3)3 + Si2H6 → RuH2(SiH3)2(PF3)3", "note": "Its own record has doubts.", "ωB97M-V": -22.5, "PW6B95-D3(BJ)": -24.7, "PBE0-D3(BJ)": -25.3, "r²SCAN-D4": -21.1}, {"member": "RuH2(PF3)3 + SiH2Cl2 → RuH2(SiH2Cl)Cl(PF3)3", "note": "Its own record has doubts.", "ωB97M-V": -29.0, "PW6B95-D3(BJ)": -29.3, "PBE0-D3(BJ)": -34.0, "r²SCAN-D4": -32.3}], "agreement": {"margin": 4.0, "all methods": {"on_each_member's_sign": {"agree": 4, "disagree": 0}, "on_each_pair's_order": {"agree": 6, "disagree": 0}}, "PW6B95-D3(BJ) against ωB97M-V": {"on_each_member's_sign": {"agree": 4, "disagree": 0}, "on_each_pair's_order": {"agree": 6, "disagree": 0}, "mean_difference": 2.58, "mean_absolute_difference_as_percent_of_the_mean_size": 17.7, "mean_absolute_difference_in_changes_between_members_as_percent_of_their_mean_size": 22.7}, "PBE0-D3(BJ) against ωB97M-V": {"on_each_member's_sign": {"agree": 4, "disagree": 0}, "on_each_pair's_order": {"agree": 6, "disagree": 0}, "mean_difference": -3.57, "mean_absolute_difference_as_percent_of_the_mean_size": 8.9, "mean_absolute_difference_in_changes_between_members_as_percent_of_their_mean_size": 6.9}, "r²SCAN-D4 against ωB97M-V": {"on_each_member's_sign": {"agree": 4, "disagree": 0}, "on_each_pair's_order": {"agree": 6, "disagree": 0}, "mean_difference": -5.9, "mean_absolute_difference_as_percent_of_the_mean_size": 14.0, "mean_absolute_difference_in_changes_between_members_as_percent_of_their_mean_size": 13.8}}}]}